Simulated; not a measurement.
{"formula": "Ba5Sn2P6", "space_group": "Pbam", "property": "Bader charges", "method": {"name": "r²SCAN+rVV10, with Bader's analysis of the density", "program": "our DFT code", "known_error": "In our tests on over 100 crystals, our DFT code's and VASP's mean charges of an element differed by 0.01 e in the median, and by about 0.3 e at most, in perchlorates, where our DFT code's match a calculation with all the electrons."}, "notes": ["Sites are numbered by element in the order of the structure's list, and are given only where an element's atoms differ by 0.05 e or more.", "A Bader charge is not an oxidation state: in a salt it's usually smaller, and in an alloy it also counts how the atoms share the space.", "Our own script averages the atoms' charges, and gives any maximum of the density on a bond between two like atoms of a non-metal or metalloid to those atoms.", "The values leave out spin–orbit coupling."], "caution": "The crystal's structure or ground state is in some doubt; see the notes after the results.", "structure": {"cell": {"a": 12.812, "b": 14.532, "c": 4.243}, "sites": [["Ba", "2a", 0, 0, 0], ["Ba", "4g", 0.1182, 0.2385, 0], ["Ba", "4g", 0.1241, 0.5707, 0], ["Sn", "4h", 0.2188, 0.8991, 0.5], ["P", "4g", 0.1426, 0.8128, 0], ["P", "4h", 0.085, 0.3971, 0.5], ["P", "4h", 0.1753, 0.0695, 0.5]], "relaxed_in": "r²SCAN+rVV10", "starting_structure": "a guess, made by putting other elements into another crystal's structure, and relaxing or resizing it with learned potentials"}, "values": {"mean_charges_e": {"Ba": 1.35, "Sn": 0.8, "P": -1.39}, "charges_of_unlike_sites_e": {"P1": -1.22, "P2": -1.45, "P3": -1.5}, "mean_basin_volumes_Å3": {"Ba": 27.7, "Sn": 23.0, "P": 35.1}}, "ground_state": {"method": "r²SCAN+rVV10", "program": "our DFT code", "energy_above_hull_meV_per_atom": 8, "magnetic_order": "none"}, "notes_on_the_results": {"notes": ["The remaining notes are on the crystal's structure and ground state.", "In r²SCAN+rVV10, a gap as narrow as this crystal's is often half the real one, or less."]}, "run_times": {"this_property": ["Our DFT code, r²SCAN+rVV10 single point with Bader charges (26 atoms, 48 k-points): 28 s on 16 vCPUs (AMD EPYC)."]}}